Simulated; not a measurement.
{"formula": "Ga2AsS4", "space_group": "P4/nnc", "property": "infrared spectrum", "method": {"name": "r²SCAN, from the harmonic vibrations at Γ and the Born charges", "program": "dft", "known_error": "In our tests of r²SCAN on 200 measured infrared and Raman lines of 41 crystals, half of the frequencies were within 1.6% and nine in ten within 7%, soft ones worst, but no intensity was compared with a measurement."}, "notes": ["By symmetry, the optical modes are 4A1g + 4B1g + 5B2g + 12Eg, seen in Raman spectra alone; 5A2u + 11Eu, seen in infrared spectra alone; and 5A1u + 5A2g + 3B1u + 4B2u, seen in neither.", "Only a few kinds of bond are examined in naming a mode's motion, so it may also stretch others.", "The lines are at their harmonic, transverse frequencies, and a negative one is imaginary. Stability away from Γ wasn't calculated. Intensities are areas, averaged over directions and for a mole of the formula as it's written. A relative one has the largest as 100, and is null where symmetry forbids the line. Brackets give the direction of the field that is absorbed. Only the main shares of the kinetic energy are given.", "The remaining notes are on the crystal's structure and ground state.", "The gap in r²SCAN is typically 20 to 30% too narrow, by our tests."], "caution": "Some of these results are doubtful; see the notes after them.", "values": {"infrared_active_lines": 16, "strongest_line_cm-1": null, "as_calculated_for_the_unstable_structure": {"strongest_line_cm-1": 37, "its_intensity_km_per_mol": 1139, "total_intensity_km_per_mol": 3841, "highest_polar_longitudinal_frequency_cm-1": 398, "lines": [{"frequency_cm-1": -33, "symmetry": "Eg", "relative_intensity": null, "raman_active": true, "kinetic_energy": "As 64%, Ga 20%, S 16%"}, {"frequency_cm-1": 34, "symmetry": "Eg", "relative_intensity": null, "raman_active": true, "kinetic_energy": "Ga 44%, S 37%, As 19%"}, {"frequency_cm-1": 37, "symmetry": "Eu (⊥ c)", "relative_intensity": 100, "raman_active": false, "kinetic_energy": "S 38%, As 36%, Ga 26%"}, {"frequency_cm-1": 50, "symmetry": "Eu (⊥ c)", "relative_intensity": 2, "raman_active": false, "kinetic_energy": "Ga 51%, S 26%, As 22%"}, {"frequency_cm-1": 69, "symmetry": "Eg", "relative_intensity": null, "raman_active": true, "kinetic_energy": "Ga 49%, S 42%"}, {"frequency_cm-1": 82, "symmetry": "Eu (⊥ c)", "relative_intensity": 28, "raman_active": false, "kinetic_energy": "Ga 40%, As 32%, S 29%"}, {"frequency_cm-1": 90, "symmetry": "B2g", "relative_intensity": null, "raman_active": true, "kinetic_energy": "Ga 63%, S 37%"}, {"frequency_cm-1": 91, "symmetry": "A2g", "relative_intensity": null, "raman_active": false, "kinetic_energy": "As 96%"}, {"frequency_cm-1": 98, "symmetry": "Eg", "relative_intensity": null, "raman_active": true, "kinetic_energy": "Ga 59%, S 32%"}, {"frequency_cm-1": 106, "symmetry": "Eg", "relative_intensity": null, "raman_active": true, "kinetic_energy": "Ga 45%, As 32%, S 23%"}, {"frequency_cm-1": 108, "symmetry": "Eu (⊥ c)", "relative_intensity": 20, "raman_active": false, "kinetic_energy": "Ga 63%, S 23%"}, {"frequency_cm-1": 109, "symmetry": "A2u (∥ c)", "relative_intensity": 0, "raman_active": false, "kinetic_energy": "As 77%, Ga 16%"}, {"frequency_cm-1": 119, "symmetry": "Eu (⊥ c)", "relative_intensity": 0, "raman_active": false, "kinetic_energy": "As 58%, S 22%, Ga 21%"}, {"frequency_cm-1": 121, "symmetry": "Eg", "relative_intensity": null, "raman_active": true, "kinetic_energy": "Ga 41%, As 37%, S 23%"}, {"frequency_cm-1": 139, "symmetry": "B2u", "relative_intensity": null, "raman_active": false, "kinetic_energy": "Ga 54%, S 46%"}, {"frequency_cm-1": 145, "symmetry": "B1g", "relative_intensity": null, "raman_active": true, "kinetic_energy": "Ga 59%, S 41%"}, {"frequency_cm-1": 159, "symmetry": "A1u", "relative_intensity": null, "raman_active": false, "kinetic_energy": "Ga 48%, S 42%"}, {"frequency_cm-1": 160, "symmetry": "A2g", "relative_intensity": null, "raman_active": false, "kinetic_energy": "Ga 52%, S 44%"}, {"frequency_cm-1": 165, "symmetry": "Eu (⊥ c)", "relative_intensity": 41, "raman_active": false, "kinetic_energy": "S 60%, Ga 34%"}, {"frequency_cm-1": 168, "symmetry": "Eg", "relative_intensity": null, "raman_active": true, "kinetic_energy": "S 63%, Ga 29%"}, {"frequency_cm-1": 169, "symmetry": "Eu (⊥ c)", "relative_intensity": 6, "raman_active": false, "kinetic_energy": "S 78%, Ga 21%"}, {"frequency_cm-1": 177, "symmetry": "Eg", "relative_intensity": null, "raman_active": true, "kinetic_energy": "S 78%"}, {"frequency_cm-1": 189, "symmetry": "B2g", "relative_intensity": null, "raman_active": true, "kinetic_energy": "S 70%, Ga 30%"}, {"frequency_cm-1": 194, "symmetry": "A1g", "relative_intensity": null, "raman_active": true, "kinetic_energy": "As 70%, S 30%"}, {"frequency_cm-1": 194, "symmetry": "B2u", "relative_intensity": null, "raman_active": false, "kinetic_energy": "S 95%"}, {"frequency_cm-1": 199, "symmetry": "B1u", "relative_intensity": null, "raman_active": false, "kinetic_energy": "S 100%"}, {"frequency_cm-1": 199, "symmetry": "A2g", "relative_intensity": null, "raman_active": false, "kinetic_energy": "S 95%"}, {"frequency_cm-1": 200, "symmetry": "A2u (∥ c)", "relative_intensity": 0, "raman_active": false, "kinetic_energy": "S 79%, Ga 20%"}, {"frequency_cm-1": 202, "symmetry": "A1u", "relative_intensity": null, "raman_active": false, "kinetic_energy": "As 81%"}, {"frequency_cm-1": 212, "symmetry": "A1g", "relative_intensity": null, "raman_active": true, "kinetic_energy": "S 73%, As 27%"}, {"frequency_cm-1": 216, "symmetry": "B1g", "relative_intensity": null, "raman_active": true, "kinetic_energy": "S 98%"}, {"frequency_cm-1": 226, "symmetry": "A1u", "relative_intensity": null, "raman_active": false, "kinetic_energy": "S 92%"}, {"frequency_cm-1": 230, "symmetry": "B2g", "relative_intensity": null, "raman_active": true, "kinetic_energy": "S 56%, Ga 44%"}, {"frequency_cm-1": 239, "symmetry": "A2u (∥ c)", "relative_intensity": 0, "raman_active": false, "kinetic_energy": "S 54%, Ga 46%"}, {"frequency_cm-1": 294, "symmetry": "Eu (⊥ c)", "relative_intensity": 2, "raman_active": false, "kinetic_energy": "S 76%, Ga 23%", "motion": "stretches Ga–S"}, {"frequency_cm-1": 294, "symmetry": "B1u", "relative_intensity": null, "raman_active": false, "kinetic_energy": "S 100%", "motion": "stretches Ga–S"}, {"frequency_cm-1": 298, "symmetry": "Eg", "relative_intensity": null, "raman_active": true, "kinetic_energy": "S 75%, Ga 22%", "motion": "stretches Ga–S"}, {"frequency_cm-1": 301, "symmetry": "A2u (∥ c)", "relative_intensity": 62, "raman_active": false, "kinetic_energy": "S 56%, Ga 43%", "motion": "stretches Ga–S"}, {"frequency_cm-1": 302, "symmetry": "Eu (⊥ c)", "relative_intensity": 7, "raman_active": false, "kinetic_energy": "S 79%, Ga 21%", "motion": "stretches Ga–S"}, {"frequency_cm-1": 308, "symmetry": "Eg", "relative_intensity": null, "raman_active": true, "kinetic_energy": "S 80%, Ga 19%", "motion": "stretches Ga–S"}, {"frequency_cm-1": 309, "symmetry": "A1g", "relative_intensity": null, "raman_active": true, "kinetic_energy": "S 98%", "motion": "stretches Ga–S"}, {"frequency_cm-1": 314, "symmetry": "B2u", "relative_intensity": null, "raman_active": false, "kinetic_energy": "S 81%, Ga 19%", "motion": "stretches Ga–S"}, {"frequency_cm-1": 315, "symmetry": "B2g", "relative_intensity": null, "raman_active": true, "kinetic_energy": "S 63%, Ga 37%", "motion": "stretches Ga–S"}, {"frequency_cm-1": 319, "symmetry": "B1g", "relative_intensity": null, "raman_active": true, "kinetic_energy": "S 75%, Ga 25%", "motion": "stretches Ga–S"}, {"frequency_cm-1": 319, "symmetry": "A2g", "relative_intensity": null, "raman_active": false, "kinetic_energy": "S 88%", "motion": "stretches Ga–S"}, {"frequency_cm-1": 330, "symmetry": "A1u", "relative_intensity": null, "raman_active": false, "kinetic_energy": "S 87%", "motion": "stretches Ga–S"}, {"frequency_cm-1": 330, "symmetry": "Eu (⊥ c)", "relative_intensity": 48, "raman_active": false, "kinetic_energy": "S 68%, Ga 29%", "motion": "stretches Ga–S"}, {"frequency_cm-1": 336, "symmetry": "Eu (⊥ c)", "relative_intensity": 21, "raman_active": false, "kinetic_energy": "S 65%, Ga 31%", "motion": "stretches Ga–S"}, {"frequency_cm-1": 342, "symmetry": "Eg", "relative_intensity": null, "raman_active": true, "kinetic_energy": "S 69%, Ga 28%", "motion": "stretches Ga–S"}, {"frequency_cm-1": 352, "symmetry": "Eg", "relative_intensity": null, "raman_active": true, "kinetic_energy": "S 64%, Ga 32%", "motion": "stretches Ga–S"}, {"frequency_cm-1": 354, "symmetry": "A1g", "relative_intensity": null, "raman_active": true, "kinetic_energy": "S 100%", "motion": "stretches Ga–S"}, {"frequency_cm-1": 357, "symmetry": "B1u", "relative_intensity": null, "raman_active": false, "kinetic_energy": "S 100%", "motion": "stretches Ga–S"}, {"frequency_cm-1": 377, "symmetry": "B1g", "relative_intensity": null, "raman_active": true, "kinetic_energy": "S 86%", "motion": "stretches Ga–S"}, {"frequency_cm-1": 383, "symmetry": "A1u", "relative_intensity": null, "raman_active": false, "kinetic_energy": "S 70%, Ga 30%", "motion": "stretches Ga–S"}, {"frequency_cm-1": 384, "symmetry": "B2u", "relative_intensity": null, "raman_active": false, "kinetic_energy": "S 79%, Ga 21%", "motion": "stretches Ga–S"}, {"frequency_cm-1": 390, "symmetry": "A2g", "relative_intensity": null, "raman_active": false, "kinetic_energy": "S 70%, Ga 30%", "motion": "stretches Ga–S"}, {"frequency_cm-1": 398, "symmetry": "A2u (∥ c)", "relative_intensity": 0, "raman_active": false, "kinetic_energy": "S 66%, Ga 34%", "motion": "stretches Ga–S"}, {"frequency_cm-1": 407, "symmetry": "B2g", "relative_intensity": null, "raman_active": true, "kinetic_energy": "S 74%, Ga 26%", "motion": "stretches Ga–S"}]}}, "structure": {"origin_choice": 2, "cell": {"a": 7.228, "c": 12.093}, "sites": [["Ga", "4c", 0.25, 0.75, 0.75], ["Ga", "4d", 0.25, 0.75, 0], ["As", "4e", 0.25, 0.25, 0.138], ["S", "16k", 0.0745, 0.5886, 0.6264]], "relaxed_in": "r²SCAN", "starting_structure": "a guess, made by putting other elements into another crystal's structure, and relaxing or resizing it with learned potentials"}, "ground_state": {"method": "r²SCAN", "program": "dft", "energy_above_hull_meV_per_atom": 64, "magnetic_order": "none"}, "notes_on_the_results": {"notes": ["No line or strength counts as a value, since the structure is unstable.", "The Born charges, as means over directions and each element's atoms, are 2.75 for Ga, 3.45 for As and −2.24 for S. A line's dipole needn't follow from the mean Born charges, since their principal values run from 1.04 to 3.78 for Ga, from 0.16 to 5.09 for As and from −3.92 to −1.06 for S.", "An imaginary frequency means that in r²SCAN the crystal would distort along that vibration. Moving the atoms along the vibration at 33i cm⁻¹ would lower the space group to C2/c or P2/c, or further, depending on how its components are combined.", "The polar mode at 37 cm⁻¹ is so soft that a small error in the forces would move it far."]}, "run_times": {"this_property": ["r²SCAN DFPT Γ-point phonons, permittivity and Born charges with their ground state (28 atoms, 36 k-points, further k-points of its own for the field's response): 94 s on 16 vCPUs (Intel Xeon).", "r²SCAN DFPT Γ-point phonons with their ground state (28 atoms, 100 k-points): 3.0 min on 16 vCPUs (Intel Xeon).", "Together these used 74 vCPU-minutes."]}}